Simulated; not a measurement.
{"formula": "Ba2Ni3Si5", "space_group": "Ibam", "property": "Bader charges", "method": {"name": "r²SCAN, with Bader's analysis of the density", "program": "our DFT code", "known_error": "In our tests on over 100 crystals, our DFT code's and VASP's mean charges of an element differed by 0.01 e in the median, and by about 0.3 e at most, in perchlorates, where our DFT code's match a calculation with all the electrons."}, "notes": ["Sites are numbered by element in the order of the structure's list, and are given only where an element's atoms differ by 0.05 e or more.", "A Bader charge is not an oxidation state: in a salt it's usually smaller, and in an alloy it also counts how the atoms share the space.", "Our own script averages the atoms' charges, and gives any maximum of the density on a bond between two like atoms of a non-metal or metalloid to those atoms.", "Electrons between the atoms, as in an electride, count as an atom's unless the density has a maximum there."], "caution": "The crystal's structure or ground state is in some doubt; see the notes after the results.", "values": {"mean_charges_e": {"Ba": 1.25, "Ni": -0.53, "Si": -0.18}, "charges_of_unlike_sites_e": {"Ni1": -0.43, "Ni2": -0.58, "Si1": -0.06, "Si2": -0.01, "Si3": -0.42}, "mean_basin_volumes_Å3": {"Ba": 27.1, "Ni": 16.0, "Si": 19.4}}, "structure": {"cell": {"a": 12.703, "b": 12.172, "c": 5.153}, "sites": [["Ba", "8j", 0.2217, 0.3635, 0], ["Ni", "4a", 0, 0, 0.25], ["Ni", "8j", 0.0374, 0.6513, 0], ["Si", "4b", 0.5, 0, 0.25], ["Si", "8g", 0, 0.1996, 0.25], ["Si", "8j", 0.1248, 0.0872, 0]], "relaxed_in": "r²SCAN", "starting_structure": "a guess, made by putting other elements into a known structure and scaling its cell"}, "ground_state": {"method": "r²SCAN", "program": "our DFT code", "energy_above_hull_meV_per_atom": 120, "magnetic_order": "none"}, "notes_on_the_results": {"notes": ["The remaining notes are on the crystal's structure and ground state.", "The crystal's relaxation moved far from the starting structure."]}, "run_times": {"this_property": ["Our DFT code, r²SCAN single point with Bader charges (20 atoms, 288 k-points): 21 s on 16 vCPUs (AMD EPYC)."]}}